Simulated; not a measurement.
{"property": "how strain changes a point defect's energies", "host": "wurtzite AlN", "formula": "AlN", "defect": "Hf on a site of Al paired with Si on a site of Al", "symbol": "Hf_Al–Si_Al", "method": "Plane-wave PAW DFT, in a supercell of 300 sites with one k-point at Γ, Gaussian smearing of 0.01 eV and no symmetry, at 0 K and without vibrations, dispersion or spin–orbit coupling. Each charge starts from its own lowest site, structure and spin, which a search of many sites, rebonded shapes and random moves had found in r²SCAN and HSE06, without strain and with an older build. HSE06 relaxed the atoms to 0.005 eV/Å without strain, and to 0.01 at each strain of the series. DD-r²SCAN and r²SCAN each moved the atoms again, without strain. Each method has its own lattice and elastic constants, and its cutoff's middle is 510 eV in HSE06, 570 eV in DD-r²SCAN and 570 eV in r²SCAN. DD-r²SCAN is a dielectric-dependent global hybrid on r²SCAN, whose 23.6% of exact exchange is the inverse of r²SCAN's optical permittivity. G₀W₀ gives only the slope of the host's gap, on r²SCAN's orbitals and lattice and among 6×6×2 k-points, and warned that its gap or screening isn't converged. Each relaxed cell was searched for lower electronic states, with an open shell's net spin held. A strained one starts from the unstrained structure and magnetic order, so another form may come lower under strain. Dipoles come from the stress less the perfect supercell's, averaged over the defect's own symmetry. Charged formation energies have Kumagai and Oba's correction, with r²SCAN's static permittivity and its slope in the strain. Their dipoles take the band edge's own slope, in place of the program's estimated offset.", "known_error": "Against measurements, and as a share of their mean size, HSE06 missed the volumes of 12 dopants in Si, Ge, GaAs and diamond by 20% on average, the pressure shifts of 16 levels in Si, Ge, GaAs and InP by 19%, and the traceless dipoles of 6 defects in Si and diamond by 26%, with every clear sign right. Most of those levels' shifts are largely the band's own. No other host was checked, and so no oxide or nitride.", "definitions": "Strain and stress are positive in tension. The conventional cell's a lies along x and its b in the plane of x and y, and tensors are listed as xx, yy, zz, yz, xz and xy. The elastic dipole is minus the formation energy's slope in the strain, with the atoms' chemical potentials fixed. The relaxation volume is that energy's slope in the pressure, where 1 Å³ is 6.24 meV/GPa. It's the crystal's change of volume at a fixed number of sites. An atom's listed neighbours are only its nearest, and may leave out bonds that are over about a tenth longer. A charged defect's values depend on where its electrons go, and have the Fermi level tied to the valence band's top unless they name the conduction band. Where a strain splits either edge, dipoles and slopes take its mean, while the series takes the highest valence state and the lowest conduction one. Under biaxial strain the crystal is a film on the named plane with a free face, and under uniaxial stress a bar along the named direction with free sides, both by linear elasticity. Slopes are for the printed orientation under each equivalent plane or direction. The series takes at each sign the one that lowers the energy most, as if the defect could turn. Each charge is oriented and turned by itself, so the difference of two charges' printed slopes needn't be a level's. The values hold only for the printed form and its copies under the host's symmetry. Any form on an unlike site or along an unlike bond (basal instead of along c, or the reverse) wasn't strained, though it can lie close in energy and have slopes of the other sign.", "notes": ["By the search it can also take the charge -2 and +2, at which it wasn't strained."], "host_crystal": {"space_group": "P6_3mc", "a_b_c_Å": {"HSE06": [3.105, 3.105, 4.968], "DD-r²SCAN": [3.094, 3.094, 4.951], "r²SCAN": [3.107, 3.107, 4.979]}, "volume_per_atom_Å3": {"HSE06": 10.37, "DD-r²SCAN": 10.26, "r²SCAN": 10.41}, "bulk_modulus_GPa": {"HSE06": 212, "DD-r²SCAN": 220, "r²SCAN": 210}, "elastic_constants_in_HSE06_GPa": {"C11": 406, "C12": 140, "C13": 110, "C33": 381, "C44": 123, "C66": 133}, "band_gap_eV": {"HSE06": 5.62, "DD-r²SCAN": 6.79, "r²SCAN": 4.91}, "gap_under_pressure_meV_per_GPa": {"HSE06": 43.7, "DD-r²SCAN": 43.8, "r²SCAN": 42.1, "G₀W₀": 47.5}, "dipole_to_add_per_unit_charge_for_the_conduction_band_in_HSE06_eV": [12.2, 12.2, 4.4, 0.0, 0.0, 0.0]}, "states": [{"charge": 1, "net_spin_μB": 1, "structure_in_HSE06": {"point_group_within_0.04_Å": "1", "in_words": "One Si has 4 N at 1.73 to 1.78 Å, and lies on a site of Al, which in the perfect crystal has 4 neighbours at a mean 1.89 Å. One Hf has 4 N at 2.02 to 2.15 Å and 1 Al at 2.92 Å, and lies 0.23 Å from a site of Al, which in the perfect crystal has 4 neighbours at a mean 1.89 Å. The host's other largest moves are N by 0.32 Å. The largest moments, in μB, are 0.49 on Hf.", "nearest_atoms_Å": ["Hf -0.79 1.42 -0.12", "Si 0.79 -1.42 0.12", "N 0.92 0.20 -0.48", "N 2.23 -2.25 -0.45", "N -0.71 -2.19 -0.46", "N 0.75 -1.36 1.90", "N -0.85 3.39 -0.53", "N -2.52 0.36 -0.57", "N -0.79 1.37 2.03", "Al -0.81 3.21 -2.42"]}, "Bader_charges_and_volumes_in_HSE06": "Si +3.13 e and 3.3 Å³; Hf +2.04 e and 12.7 Å³; the perfect host's Al +2.48 e and 3.7 Å³; the perfect host's N -2.48 e and 17.0 Å³", "elastic_dipole_eV": {"HSE06": [4.7, 8.6, 7.8, 0.3, 1.6, -2.2], "DD-r²SCAN": [5.3, 9.2, 7.8, 0.3, 1.8, -2.4], "r²SCAN": [5.0, 8.6, 8.2, 0.3, 1.8, -2.3]}, "relaxation_volume_Å3": {"HSE06": 5.4, "DD-r²SCAN": 5.4, "r²SCAN": 5.6}, "relaxation_volume_with_the_Fermi_level_at_the_conduction_band_Å3": {"HSE06": 12.4, "DD-r²SCAN": 12.4, "r²SCAN": 12.3}, "slopes_of_the_formation_energy": {"meV_per_%_of_biaxial_strain": {"(0 0 1)": {"HSE06": -89, "DD-r²SCAN": -101, "r²SCAN": -91}}, "meV_per_%_of_strain_under_uniaxial_stress": {"[1 0 0]": {"HSE06": -6, "DD-r²SCAN": -11, "r²SCAN": -10}, "[1 1 0]": {"HSE06": -20, "DD-r²SCAN": -22, "r²SCAN": -18}, "[0 1 0]": {"HSE06": -68, "DD-r²SCAN": -75, "r²SCAN": -69}}}}, {"charge": 0, "net_spin_μB": 0, "structure_in_HSE06": {"point_group_within_0.1_Å": "1", "in_words": "One Si has 3 N at 1.82 to 1.83 Å and 1 N at 2.07 Å, and lies 0.35 Å from a site of Al, which in the perfect crystal has 4 neighbours at a mean 1.89 Å. One Hf has 4 N at 2.02 to 2.17 Å, 1 Si at 2.67 Å and 1 Al at 2.87 Å, and lies 0.17 Å from a site of Al, which in the perfect crystal has 4 neighbours at a mean 1.89 Å. The host's other largest moves are N by 0.31 Å.", "nearest_atoms_Å": ["Hf -0.63 1.18 -0.07", "Si 0.63 -1.18 0.07", "N -0.55 -2.35 -0.67", "N 1.18 0.36 -0.76", "N 0.94 -1.38 1.86", "N -2.38 0.41 -0.72", "N -0.65 1.37 1.99", "N 2.34 -2.18 -0.55", "N -0.62 3.27 -0.64", "Al -2.04 -1.32 0.02"]}, "Bader_charges_and_volumes_in_HSE06": "Si +2.07 e and 7.3 Å³; Hf +2.19 e and 11.5 Å³", "elastic_dipole_eV": {"HSE06": [7.6, 12.5, 10.8, -1.3, -0.5, 0.9], "DD-r²SCAN": [8.0, 13.0, 11.2, -1.2, -0.6, 0.9], "r²SCAN": [7.6, 12.4, 11.2, -1.2, -0.6, 0.9]}, "relaxation_volume_Å3": {"HSE06": 7.8, "DD-r²SCAN": 7.8, "r²SCAN": 8.0}, "slopes_of_the_formation_energy": {"meV_per_%_of_biaxial_strain": {"(0 0 1)": {"HSE06": -138, "DD-r²SCAN": -146, "r²SCAN": -138}}, "meV_per_%_of_strain_under_uniaxial_stress": {"[1 0 0]": {"HSE06": -17, "DD-r²SCAN": -19, "r²SCAN": -18}, "[1 1 0]": {"HSE06": -75, "DD-r²SCAN": -79, "r²SCAN": -74}, "[0 1 0]": {"HSE06": -55, "DD-r²SCAN": -58, "r²SCAN": -55}}}}, {"charge": -1, "net_spin_μB": 1, "structure_in_HSE06": {"point_group_within_0.04_Å": "m", "in_words": "One Si has 3 N at 1.85 to 1.87 Å and 1 Hf at 2.58 Å, and lies 0.17 Å from a site of Al, which in the perfect crystal has 4 neighbours at a mean 1.89 Å. One Hf has 3 N at 2.00 to 2.11 Å, 1 N at 2.30 Å and 1 Si at 2.58 Å, and lies 0.41 Å from a site of Al, which in the perfect crystal has 4 neighbours at a mean 1.89 Å. One N lies between the sites, with 2 Al at 1.78 Å, 1 Al at 1.96 Å and 1 Hf at 2.00 Å. A site of N, which in the perfect crystal has 4 neighbours at a mean 1.89 Å, is empty, with 1 Hf at 1.57 Å, 1 Si at 1.93 Å and 2 Al at 2.07 Å from its middle. The largest moments, in μB, are 0.37 on Hf and 0.13 on Si.", "nearest_atoms_Å": ["Si -0.15 0.09 -1.73", "Hf 1.04 -0.60 0.44", "N -0.59 0.34 1.10", "Al -1.99 -0.75 0.94", "Al -0.35 2.10 0.94", "N 1.32 -0.76 -2.46", "N -1.75 -0.66 -2.35", "N -0.30 1.85 -2.35", "Al -0.36 0.21 3.04", "N 2.94 0.26 0.11", "N 1.25 -2.68 0.11", "N 1.28 -0.74 2.73"]}, "Bader_charges_and_volumes_in_HSE06": "Si +1.57 e and 10.3 Å³; Hf +2.07 e and 12.0 Å³; N -2.29 e and 14.1 Å³", "elastic_dipole_eV": {"HSE06": [17.9, 18.5, 12.8, 3.4, -5.9, 0.5], "DD-r²SCAN": [18.7, 19.3, 13.3, 3.6, -6.3, 0.5], "r²SCAN": [17.6, 18.3, 12.7, 3.5, -6.0, 0.6]}, "relaxation_volume_Å3": {"HSE06": 12.2, "DD-r²SCAN": 12.3, "r²SCAN": 12.2}, "relaxation_volume_with_the_Fermi_level_at_the_conduction_band_Å3": {"HSE06": 5.2, "DD-r²SCAN": 5.2, "r²SCAN": 5.5}, "slopes_of_the_formation_energy": {"meV_per_%_of_biaxial_strain": {"(0 0 1)": {"HSE06": -291, "DD-r²SCAN": -305, "r²SCAN": -289}}, "meV_per_%_of_strain_under_uniaxial_stress": {"[1 0 0], [0 1 0]": {"HSE06": -99, "DD-r²SCAN": -104, "r²SCAN": -99}, "[1 1 0]": {"HSE06": -111, "DD-r²SCAN": -117, "r²SCAN": -111}}}}], "levels": [{"transition": "(+1/0)", "above_the_valence_band_eV": {"HSE06": 4.63, "DD-r²SCAN": 5.26, "r²SCAN": 4.05}, "growth_of_its_distance_from_the_valence_band_meV_per_GPa": {"HSE06": 15, "DD-r²SCAN": 15, "r²SCAN": 15}, "growth_of_its_distance_from_the_conduction_band_meV_per_GPa": {"HSE06": 28, "DD-r²SCAN": 29, "r²SCAN": 27}}, {"transition": "(0/-1)", "notes": ["These charges' lowest forms are different centres, on unlike sites, along unlike axes or with their parts exchanged. So this level and its shifts hold only if the defect can move from one to the other."], "above_the_valence_band_eV": {"HSE06": 4.9, "DD-r²SCAN": 5.47, "r²SCAN": 4.32}, "growth_of_its_distance_from_the_valence_band_meV_per_GPa": {"HSE06": 28, "DD-r²SCAN": 28, "r²SCAN": 26}, "growth_of_its_distance_from_the_conduction_band_meV_per_GPa": {"HSE06": 16, "DD-r²SCAN": 16, "r²SCAN": 16}}], "agreement_of_the_methods": "Each of the defect's volumes and slopes has 3 methods. Of the 20 that aren't close to zero, they agree on every sign, and their range is a median 5% of the largest size. They agree on the order of the charges' volumes.", "series_in_HSE06": {"hydrostatic_pressure": {"volume_change_%": [-1.5, 0.0, 1.5], "pressure_GPa": [3.27, 0.0, -3.08], "band_gap_eV": [5.761, 5.623, 5.485], "charge_+1": {"change_in_formation_energy_meV": [109, 0, -104], "the_same_at_the_conduction_band_meV": [247, 0, -242], "mean_distance_from_Si_to_its_4_nearest_N_Å": [1.754, 1.761, 1.768], "mean_distance_from_Hf_to_its_4_nearest_N_Å": [2.085, 2.092, 2.1]}, "charge_0": {"change_in_formation_energy_meV": [156, 0, -154], "mean_distance_from_Si_to_its_3_nearest_N_Å": [1.82, 1.828, 1.835], "mean_distance_from_Hf_to_its_4_nearest_N_Å": [2.081, 2.088, 2.095]}, "charge_-1": {"change_in_formation_energy_meV": [244, 0, -241], "mean_distance_from_Si_to_its_3_nearest_N_Å": [1.855, 1.864, 1.873], "mean_distance_from_Hf_to_its_3_nearest_N_Å": [2.068, 2.075, 2.082]}, "(+1/0)_above_the_valence_band_eV": [4.681, 4.633, 4.584], "(0/-1)_between_different_centres_above_the_valence_band_eV": [4.987, 4.9, 4.812]}, "biaxial_strain_on_(0 0 1)": {"strain_%": [-2.0, -1.0, 0.0, 1.0, 2.0], "stress_GPa": [-10.51, -5.05, 0.0, 4.65, 8.92], "volume_change_per_unit_strain": 1.42, "band_gap_eV": [6.014, 5.84, 5.623, 5.405, 5.189], "rise_of_the_valence_top_beyond_its_mean_slope_meV": [28, -2, 0, -4, -15], "charge_+1": {"change_in_formation_energy_meV": [179, 83, 0, -92, -190], "the_same_at_the_conduction_band_meV": [570, 301, 0, -310, -623], "mean_distance_from_Si_to_its_4_nearest_N_Å": [1.753, 1.757, 1.761, 1.767, 1.774], "mean_distance_from_Hf_to_its_4_nearest_N_Å": [2.07, 2.086, 2.092, 2.1, 2.108]}, "charge_0": {"change_in_formation_energy_meV": [240, 129, 0, -147, -315], "mean_distance_from_Si_to_its_3_nearest_N_Å": [1.825, 1.827, 1.828, 1.827, 1.819], "mean_distance_from_Hf_to_its_4_nearest_N_Å": [2.07, 2.079, 2.088, 2.098, 2.107]}, "charge_-1": {"change_in_formation_energy_meV": [541, 290, 0, -289, -575], "mean_distance_from_Si_to_its_3_nearest_N_Å": [1.838, 1.851, 1.864, 1.878, 1.892], "mean_distance_from_Hf_to_its_3_nearest_N_Å": [2.048, 2.062, 2.075, 2.09, 2.104]}, "(+1/0)_above_the_valence_band_eV": [4.694, 4.679, 4.633, 4.579, 4.508], "(0/-1)_between_different_centres_above_the_valence_band_eV": [5.201, 5.06, 4.9, 4.757, 4.639]}, "uniaxial_stress_along_[1 0 0]_unless_another_is_named": {"strain_%": [-1.0, 0.0, 1.0], "stress_GPa": [-3.53, 0.0, 3.35], "volume_change_per_unit_strain": 0.51, "band_gap_eV": [5.698, 5.623, 5.544], "charge_+1": {"direction": ["[1 0 0]", null, "[0 1 0]"], "change_in_formation_energy_meV": [3, 0, -69], "the_same_at_the_conduction_band_meV": [78, 0, -148], "mean_distance_from_Si_to_its_4_nearest_N_Å": [1.759, 1.761, 1.763], "mean_distance_from_Hf_to_its_4_nearest_N_Å": [2.091, 2.092, 2.096]}, "charge_0": {"direction": ["[1 0 0]", null, "[1 1 0]"], "change_in_formation_energy_meV": [16, 0, -78], "mean_distance_from_Si_to_its_3_nearest_N_Å": [1.83, 1.828, 1.836], "mean_distance_from_Hf_to_its_4_nearest_N_Å": [2.085, 2.088, 2.092]}, "charge_-1": {"direction": ["[1 0 0]", null, "[1 1 0]"], "change_in_formation_energy_meV": [95, 0, -114], "mean_distance_from_Si_to_its_3_nearest_N_Å": [1.859, 1.864, 1.869], "mean_distance_from_Hf_to_its_3_nearest_N_Å": [2.071, 2.075, 2.081]}, "(+1/0)_above_the_valence_band_eV": [4.646, 4.633, 4.624], "(0/-1)_between_different_centres_above_the_valence_band_eV": [4.979, 4.9, 4.864]}}, "run_times": ["HSE06 relaxation and search for lower states of the perfect supercell, in the DFT code (300 atoms): 30 s on one H100.", "HSE06 relaxation and search for lower states, in the DFT code, 3 runs (300 atoms): 35 to 51 s each on one H100.", "HSE06 relaxations and searches for lower states under strain of the perfect supercell, in the DFT code, 5 runs (300 atoms): 50 to 97 s each on one H200.", "HSE06 relaxations and searches for lower states under strain, in the DFT code, 3 runs (300 atoms): 200 to 376 s each on one H100.", "DD-r²SCAN relaxation and search for lower states of the perfect supercell, in the DFT code (300 atoms): 43 s on one H200.", "DD-r²SCAN relaxation and search for lower states, in the DFT code, 3 runs (300 atoms): 45 to 80 s each on one H100.", "r²SCAN relaxation and search for lower states of the perfect supercell, in the DFT code (300 atoms): 66 s on 16 vCPUs (AMD EPYC).", "r²SCAN relaxation and search for lower states, in the DFT code, 3 runs (300 atoms): 278 to 380 s each on 16 vCPUs (AMD EPYC 9755)."]}